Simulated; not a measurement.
{"property": "energy of slip along a plane", "host": "GaAs", "host_structure": "zinc-blende", "slip": "slip by 1/2[1 -1 0] on (1 1 1), in the shuffle set", "condition": "+2% of biaxial strain", "series": ["The slip by 1/2[1 -1 0] on (1 1 1), in the shuffle set in zinc-blende GaAs, by biaxial strain"], "definition": "It's the generalised stacking-fault energy: the excess over the perfect crystal, for each unit of area, as the crystal above a plane slips on that below. Its highest value is the unstable fault energy, and isn't a dislocation's Peierls barrier. On the straight path the atoms and the cell relax only along the normal. Its second half mirrors its first. On the free path they also relax sideways, at right angles to the vector. No atom relaxes along the vector, and the plane keeps its smallest cell, so a lower route may exist. The strain lies in the fault's plane, and the crystal is free along the normal.", "method": "r²SCAN, with plane waves and PAW, in a leaning periodic cell of 14 atoms with no vacuum, and one slip plane in its 23 Å. The learned potential PET-MAD mapped 165 shifts, up to 1.4 Å to either side of the straight path, in the unstrained neutral crystal. Its lowest route gave the free path's starts. The plane waves faded out smoothly about a cutoff of 390 eV, with Gaussian smearing of 0.05 eV, and energies are taken to zero width. It was relaxed on 7×7×1 k-points, and its energy is on 11×11×1. The DFT code's search for lower electronic states ran on each final structure, and included magnetic ones. HSE06, PBEsol and LDA repeated the highest points as single points on r²SCAN's structures, at 300, 300 and 300 eV. The structures were scaled by 0.999 for PBEsol and 0.989 for LDA, which brings the pure host to that functional's own volume. HSE06 took the coarser mesh, and its energies add r²SCAN's change from that to the finer one. There is no spin–orbit coupling, and no vibration or temperature. Neighbours are listed out to 2.99 Å, or to 1.22 times the nearest one's distance if that is more.", "known_errors": "The energy of slip hasn't been checked against measurements. Cells half as long again moved six curves' tops by 0.3% on average. A search on a wider grid, with about four times the points, found no lower unbroken path for any of 20 curves drawn at random. The effect of strain or of carriers hasn't been checked against measurements.", "doubts": ["Some of these results are doubtful; see the notes after them."], "geometry_r2SCAN": {"vector_in_the_printed_cells_ang": [2.044, -3.54, 0.0], "its_length_ang": 4.088, "gap_between_the_atomic_planes_ang": 2.457}, "straight_path": {"highest_energy_mJ_per_m2": {"r2SCAN": 1374, "HSE06": 1375, "PBEsol": 1179, "LDA": 1233}, "agreement": "The methods agree on the sign. They span 196, or 15% of their mean size.", "its_share_of_the_vector": 0.5, "steepest_slope_r2SCAN_GPa": 11.27, "curve_r2SCAN": {"share_of_the_vector": [0.071, 0.143, 0.214, 0.286, 0.357, 0.429, 0.5], "energy_mJ_per_m2": [38.2, 160, 364, 643, 967, 1255, 1374], "restoring_stress_GPa": [2.78, 5.59, 8.35, 10.61, 11.14, 7.72, 0.0], "expansion_along_the_normal_ang": [0.0, 0.0, 0.0, 0.01, 0.03, 0.08, 0.1], "gap_on_the_mesh_eV": [1.11, 1.1, 1.06, 0.95, 0.73, 0.51, 0.43], "shortest_distance_across_the_plane_ang": ["Ga–As 2.46", "Ga–As 2.49", "Ga–As 2.53", "Ga–As 2.61", "Ga–As 2.73", "Ga–As 2.91", "Ga–As 3.11"]}, "at_the_highest_point_r2SCAN": {"on_the_coarser_mesh_mJ_per_m2": 1406, "nearest_inequivalent_atoms": [{"element": "Ga", "height_ang": -4.51, "neighbours_ang": "1 As at 2.479, 3 As at 2.488", "bader_charge_e": 0.73}, {"element": "As", "height_ang": -2.03, "neighbours_ang": "1 Ga at 2.479, 3 Ga at 2.510", "bader_charge_e": -0.67}, {"element": "Ga", "height_ang": -1.17, "neighbours_ang": "3 As at 2.510", "bader_charge_e": 0.75}, {"element": "As", "height_ang": 1.17, "neighbours_ang": "3 Ga at 2.523", "bader_charge_e": -0.8}, {"element": "Ga", "height_ang": 2.06, "neighbours_ang": "1 As at 2.468, 3 As at 2.523", "bader_charge_e": 0.73}, {"element": "As", "height_ang": 4.53, "neighbours_ang": "1 Ga at 2.468, 3 Ga at 2.486", "bader_charge_e": -0.74}], "cell_ang": [[4.088, 0.0, 0.0], [2.044, 3.54, 0.0], [-1.022, -0.59, 22.819]], "atoms_ang": ["As 2.044 1.180 1.178", "Ga 4.088 2.360 1.962", "As 4.088 2.360 4.427", "Ga 0.000 0.000 5.215", "As 0.000 0.000 7.694", "Ga 2.044 1.180 8.549", "As 5.110 2.950 10.892", "Ga 1.022 0.590 11.783", "As 1.022 0.590 14.251", "Ga 3.066 1.770 15.031", "As 3.066 1.770 17.498", "Ga 5.110 2.950 18.283", "As 5.110 2.950 20.747", "Ga 1.022 0.590 21.532"]}}, "free_path": {"highest_energy_mJ_per_m2": {"r2SCAN": 1276, "HSE06": 1280, "PBEsol": 1083, "LDA": 1132}, "agreement": "The methods agree on the sign. They span 197, or 17% of their mean size.", "its_share_of_the_vector": 0.5, "curve_r2SCAN": {"share_of_the_vector": [0.071, 0.143, 0.214, 0.286, 0.357, 0.429, 0.5, 0.571, 0.643, 0.714, 0.786, 0.857, 0.929], "energy_mJ_per_m2": [38.1, 159, 358, 623, 922, 1176, 1276, 1176, 922, 623, 358, 159, 38.1], "restoring_stress_GPa": [2.77, 5.5, 8.05, 9.96, 10.07, 6.61, 0.0, -6.61, -10.07, -9.96, -8.05, -5.5, -2.77], "expansion_along_the_normal_ang": [0.0, 0.0, -0.01, -0.01, -0.01, 0.0, 0.0, 0.0, -0.01, -0.01, -0.01, 0.0, 0.0], "move_to_the_side_ang": [0.0, -0.05, -0.12, -0.22, -0.35, -0.48, -0.54, -0.48, -0.35, -0.22, -0.12, -0.05, 0.0], "gap_on_the_mesh_eV": [1.11, 1.09, 1.06, 0.96, 0.74, 0.48, 0.41, 0.48, 0.74, 0.96, 1.06, 1.09, 1.11], "shortest_distance_across_the_plane_ang": ["Ga–As 2.47", "Ga–As 2.49", "Ga–As 2.53", "Ga–As 2.60", "Ga–As 2.71", "Ga–As 2.87", "Ga–As 3.06", "Ga–As 2.87", "Ga–As 2.71", "Ga–As 2.60", "Ga–As 2.53", "Ga–As 2.49", "Ga–As 2.47"]}, "at_the_highest_point_r2SCAN": {"on_the_coarser_mesh_mJ_per_m2": 1308, "nearest_inequivalent_atoms": [{"element": "Ga", "height_ang": -4.44, "neighbours_ang": "1 As at 2.475, 2 As at 2.487, 1 As at 2.494", "bader_charge_e": 0.73}, {"element": "As", "height_ang": -1.98, "neighbours_ang": "1 Ga at 2.457, 1 Ga at 2.475, 2 Ga at 2.534", "bader_charge_e": -0.68}, {"element": "Ga", "height_ang": -1.13, "neighbours_ang": "1 As at 2.457, 2 As at 2.534", "bader_charge_e": 0.76}, {"element": "As", "height_ang": 1.13, "neighbours_ang": "1 Ga at 2.485, 2 Ga at 2.551", "bader_charge_e": -0.81}, {"element": "Ga", "height_ang": 2.04, "neighbours_ang": "1 As at 2.463, 1 As at 2.485, 2 As at 2.551", "bader_charge_e": 0.73}, {"element": "As", "height_ang": 4.5, "neighbours_ang": "1 Ga at 2.463, 3 Ga at 2.486", "bader_charge_e": -0.74}], "cell_ang": [[4.088, 0.0, 0.0], [2.044, 3.54, 0.0], [-1.49, -0.86, 22.724]], "atoms_ang": ["As 2.196 1.268 1.230", "Ga 4.240 2.448 2.015", "As 4.261 2.460 4.478", "Ga 0.178 0.103 5.269", "As -0.001 -0.001 7.735", "Ga 1.995 1.152 8.584", "As 4.777 2.758 10.840", "Ga 0.648 0.374 11.749", "As 0.712 0.411 14.211", "Ga 2.755 1.590 14.992", "As 2.754 1.590 17.458", "Ga 4.798 2.770 18.243", "As 4.796 2.769 20.706", "Ga 0.708 0.409 21.491"]}}, "perfect_crystal_r2SCAN": {"space_group": "F-43m (216)", "unstrained_cell_to_which_the_indices_refer": {"a_ang": 5.668, "b_ang": 5.668, "c_ang": 5.668, "alpha": 90.0, "beta": 90.0, "gamma": 90.0}, "bulk_modulus_at_fixed_shape_and_sites_GPa": 72, "unstrained_gap_eV": 0.96, "stress_xx_yy_zz_GPa_tension_positive": [3.1, 3.1, 0.0], "atoms": [{"element": "As", "neighbours_ang": "1 Ga at 2.457, 3 Ga at 2.489", "bader_charge_e": -0.76}, {"element": "Ga", "neighbours_ang": "1 As at 2.457, 3 As at 2.489", "bader_charge_e": 0.76}]}, "notes_on_the_results": {"doubts": ["In HSE06 the DFT code warned of gap_may_close. That is a numerical caution on a cell with little or no gap, and not a finding."]}, "run_times": ["r²SCAN relaxation of the perfect crystal, in the DFT code (2 atoms): 9 s on 8 vCPUs (AMD EPYC).", "a search of paths of slip on the learned potential PET-MAD (8 atoms): 28 s on 16 vCPUs (AMD EPYC).", "r²SCAN single points of the perfect crystal, in the DFT code (14 atoms): 72 s on 8 vCPUs (AMD EPYC).", "r²SCAN relaxations and single points along a slip, in the DFT code, 3 runs (14 atoms): 37 to 465 s each on 16 vCPUs (AMD EPYC).", "HSE06 single points on r²SCAN's structures, in the DFT code (14 atoms): 18 s on one H200.", "PBEsol search for the perfect crystal's volume, in the DFT code (2 atoms): 3 s on 8 vCPUs (AMD EPYC).", "PBEsol single points on r²SCAN's structures, in the DFT code (14 atoms): 33 s on 16 vCPUs (AMD EPYC).", "LDA search for the perfect crystal's volume, in the DFT code (2 atoms): 4 s on 8 vCPUs (AMD EPYC).", "LDA single points on r²SCAN's structures, in the DFT code (14 atoms): 36 s on 16 vCPUs (AMD EPYC)."]}